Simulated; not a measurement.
{"formula": "Fr2GaF5", "space_group": "P4/mmm", "property": "Bader charges", "method": {"name": "r²SCAN, with Bader's analysis of the density", "program": "our DFT code", "known_error": "In our tests on over 100 crystals, our DFT code's and VASP's mean charges of an element differed by 0.01 e in the median, and by about 0.3 e at most, in perchlorates, where our DFT code's match a calculation with all the electrons."}, "notes": ["A Bader charge is not an oxidation state: in a salt it's usually smaller, and in an alloy it also counts how the atoms share the space.", "Our own script averages the atoms' charges, and gives any maximum of the density on a bond between two like atoms of a non-metal or metalloid to those atoms.", "The values leave out spin–orbit coupling.", "The remaining notes are on the crystal's structure and ground state.", "Nearly all the compounds of Fr from which the hull is built are copies of like elements' compounds, so a missing competing phase is likelier than usual.", "The gap of a halide in r²SCAN is typically 25 to 35% too narrow, by our tests.", "With spin–orbit coupling a gap in r²SCAN is usually too narrow, so it needn't be nearer the real one than the gap without."], "structure": {"cell": {"a": 6.734, "c": 4.03}, "sites": [["Fr", "2e", 0, 0.5, 0.5], ["Ga", "1a", 0, 0, 0], ["F", "1b", 0, 0, 0.5], ["F", "4j", 0.1963, 0.1963, 0]], "relaxed_in": "r²SCAN", "starting_structure": "a guess, made by putting other elements into another crystal's structure, with its cell estimated from like compounds, by learned potentials and a fit to DFT's volumes"}, "values": {"mean_charges_e": {"Fr": 0.94, "Ga": 2.18, "F": -0.81}, "mean_basin_volumes_Å3": {"Fr": 38.4, "Ga": 6.6, "F": 15.3}}, "ground_state": {"method": "r²SCAN", "program": "our DFT code", "energy_above_hull_meV_per_atom": 0, "magnetic_order": "none"}, "notes_on_the_results": {"notes": ["The basins leave out 13% of the cell, where the density is under 0.001 electrons per bohr³."]}, "run_times": {"this_property": ["Our DFT code, r²SCAN single point with Bader charges (8 atoms, 192 k-points): 15 s on 4 vCPUs (Intel Xeon)."]}}